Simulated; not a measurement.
{"property": "nucleation of a metal on a surface: a small cluster, flat against heaped", "metal": "Pd", "atoms": 6, "substrate": "Cu(100)", "series": ["Pd clusters on Cu(100), by the number of atoms", "Clusters of 6 atoms on Cu(100), by the metal", "Clusters of 6 Pd atoms, by the substrate"], "slab": "The slab was cut from the bulk crystal, and its lowest 32 atoms are held. Its cell has 80 atoms.", "method": "Plane-wave PAW DFT, with a dipole correction, a 3×3 k-mesh and 0.15 eV of Gaussian smearing, from which the energies are extrapolated to none. r²SCAN+rVV10 (cutoff 450 eV) chose the structures. RPBE (420 eV) and PBEsol (420 eV) relaxed those again wherever they give a value, with no wider search. Each of these has its own lattice constant. In the DFT code each final energy had a search for lower electronic states with collinear spins, which doesn't try every magnetic order. There is no spin–orbit, zero-point or thermal term, and no vibrations were calculated. The free atom is in each method's lowest state, which needn't be the real atom's.", "search": "The learned potentials PET-MAD-S v1.6.0 and PET-OMat-S v1.0.0 (with D3) relaxed 200 random, grown and altered starts, and any that split or came within 4.3 Å of its periodic image was dropped. r²SCAN+rVV10 at 450 eV on a 2×2 k-mesh shifted off Γ began to relax 14 of their low structures, and went on with 5, of which 2 had the full settings. A potential also chose some of the relaxations' steps, but every structure here ends on DFT's own forces (at most 0.06 eV/Å, or 0.08 in the other relaxed methods).", "definitions": "A cluster is heaped if an atom sits on top of others, or stands over 1.2 Å above one and clearly further from the slab, so an upright one counts. Any other is called flat, and can be tilted, puckered or even three-dimensional. Either may be a saddle. One under which a bond of the slab has parted counts apart, as reacted. Reactions, alloying and defects weren't searched for. But for their difference, the energies are of the lower of flat and heaped, and a positive binding is a gain.", "known_errors": "This method missed our own marks against measurements. In r²SCAN+rVV10, dimers' binding on metals had a median error of 47% (0.09 eV; always guessing the measured median gives 34%), too strong in 6 of 14, with the right sign in 10 of 11 changes over 0.1 eV. Lone atoms' binding, nearly all on metals, had a median error of 26% (0.53 eV; always guessing the measured median gives 15%), too strong in 21 of 26, with the right sign in 48 of 62 changes over 0.1 eV. Whether the flat cluster of six is the lower gave the observed wetting in 50 of 59 pairs, and wrongly said 'wets' in 9 and 'does not wet' in 0, while guessing that metals alone are wetted gets 50. No nitride, silica or passivated face was among these. A search of twice the effort from another seed, on 25 random pairs of this sort, ended over 0.1 eV lower for 8 of 129 structures and as much higher for 1 (by at most 1.2 eV, or 11% of that one's binding against free atoms). It found 6 forms that the first hadn't, and missed 3. With a denser mesh (and a metal one layer thicker) or a wider sheet, the binding per atom of 12 clusters of four against free atoms moved by at most 0.09 eV (2%). Heaped less flat moved by at most 0.11 eV (10% of its mean size), but for one case whose new search missed the lowest heap, by 2.0 eV.", "doubts": ["Bulk Pd is magnetic in r²SCAN+rVV10 and RPBE, which the real metal isn't.", "Some of these results are doubtful; see the notes after them."], "energies_eV": {"heaped less flat, for the whole cluster (positive if flat is lower)": {"r²SCAN+rVV10": 1.14, "RPBE": 0.8, "PBEsol": 1.04}, "binding per atom, against lone adatoms": {"r²SCAN+rVV10": 0.31, "RPBE": 0.19, "PBEsol": 0.34}, "binding of the last atom, against a lone adatom": {"r²SCAN+rVV10": 0.54, "RPBE": 0.35, "PBEsol": 0.59}, "energy per atom over the bulk metal": {"r²SCAN+rVV10": 0.14, "RPBE": 0.03, "PBEsol": 0.19}, "binding per atom, against free atoms": {"r²SCAN+rVV10": 4.29, "RPBE": 3.06, "PBEsol": 4.26}, "binding against two clusters, of 4 and 2 atoms": {"r²SCAN+rVV10": 0.65, "RPBE": 0.4, "PBEsol": 0.68}, "binding against two clusters, of 3 and 3 atoms": {"r²SCAN+rVV10": 0.7, "RPBE": 0.39, "PBEsol": 0.74}}, "agreement_on_the_sign": {"heaped less flat, for the whole cluster (positive if flat is lower)": "all 3 methods agree", "binding per atom, against lone adatoms": "all 3 methods agree"}, "structures_in_r²SCAN+rVV10": {"surface_cell_ang": [[10.07, 0.0], [0.0, 10.07]], "flat": {"shape": "planar", "raised_atoms": 0, "distances_between_neighbours_ang": [2.66, 2.66, 2.66, 2.66, 2.69, 2.69, 2.69], "each_atom's_nearest_in_the_slab_ang": ["Cu 2.47, Cu 2.52, Cu 2.56, Cu 2.61", "Cu 2.51, Cu 2.51, Cu 2.57, Cu 2.57", "Cu 2.51, Cu 2.51, Cu 2.57, Cu 2.57", "Cu 2.47, Cu 2.52, Cu 2.56, Cu 2.61", "Cu 2.47, Cu 2.52, Cu 2.56, Cu 2.61", "Cu 2.47, Cu 2.52, Cu 2.56, Cu 2.61"], "heights_over_the_clean_slab's_highest_atom_but_H_ang": [1.81, 1.82, 1.82, 1.81, 1.81, 1.81], "largest_move_of_a_slab_atom_but_H_ang": 0.09, "bader_charge_e": -1.24, "atoms'_Hirshfeld_moments_muB": [0.0, 0.0, 0.0, 0.0, 0.0, 0.0], "moment_of_the_cell_muB": 0.0, "work_function_eV": 4.66, "binding_within_the_cluster_lifted_off_and_frozen_eV": 9.69, "binding_of_that_frozen_cluster_to_the_slab_eV": 16.07, "distance_to_its_periodic_image_ang": 4.8, "atoms_from_its_middle_ang": ["Pd -2.66 -1.34 0.00", "Pd 0.00 1.35 0.00", "Pd 0.00 -1.35 0.00", "Pd -2.66 1.34 0.00", "Pd 2.66 -1.34 0.00", "Pd 2.66 1.34 0.00"], "nearest_slab_atoms_ang": ["Cu 3.81 -2.56 -1.81", "Cu 3.81 2.56 -1.81", "Cu -3.81 -2.56 -1.81", "Cu -3.81 2.56 -1.81", "Cu -1.28 -2.59 -1.76", "Cu 1.28 2.59 -1.76", "Cu 1.28 -2.59 -1.76", "Cu -1.28 2.59 -1.76", "Cu 3.82 0.00 -1.79", "Cu -3.82 0.00 -1.79", "Cu -1.29 0.00 -1.77", "Cu 1.29 0.00 -1.77"]}, "heaped": {"shape": "three-dimensional", "raised_atoms": 1, "distances_between_neighbours_ang": [2.62, 2.63, 2.64, 2.65, 2.66, 2.69, 2.74, 2.74, 2.74], "each_atom's_nearest_in_the_slab_ang": ["Cu 2.47, Cu 2.52, Cu 2.53, Cu 2.59", "Cu 3.53", "Cu 2.46, Cu 2.52, Cu 2.54, Cu 2.60", "Cu 2.46, Cu 2.51, Cu 2.52, Cu 2.57", "Cu 2.49, Cu 2.50, Cu 2.56, Cu 2.58", "Cu 2.46, Cu 2.47, Cu 2.54, Cu 2.57"], "heights_over_the_clean_slab's_highest_atom_but_H_ang": [1.79, 3.6, 1.79, 1.77, 1.79, 1.76], "largest_move_of_a_slab_atom_but_H_ang": 0.1, "bader_charge_e": -1.06, "atoms'_Hirshfeld_moments_muB": [0.0, 0.0, 0.0, 0.0, 0.0, 0.0], "moment_of_the_cell_muB": 0.0, "work_function_eV": 4.54, "binding_within_the_cluster_lifted_off_and_frozen_eV": 10.96, "binding_of_that_frozen_cluster_to_the_slab_eV": 13.67, "distance_to_its_periodic_image_ang": 4.8, "atoms_from_its_middle_ang": ["Pd -1.57 -0.74 -0.29", "Pd -0.21 0.66 1.51", "Pd 1.16 2.03 -0.30", "Pd -1.58 2.00 -0.31", "Pd 1.16 -0.66 -0.29", "Pd 1.05 -3.29 -0.32"], "nearest_slab_atoms_ang": ["Cu 2.36 3.19 -2.09", "Cu -2.78 3.20 -2.09", "Cu -0.24 -4.43 -2.08", "Cu -2.77 -1.94 -2.09", "Cu 2.35 -4.44 -2.08", "Cu 2.39 -1.94 -2.04", "Cu 2.39 0.64 -2.03", "Cu -2.80 0.62 -2.03", "Cu -0.21 3.22 -2.04", "Cu -0.23 -1.94 -2.05", "Cu -0.22 0.64 -2.02"]}}, "lone_adatom": {"binding_against_the_free_atom_eV": {"r²SCAN+rVV10": 3.98, "RPBE": 2.87, "PBEsol": 3.92}, "in_r²SCAN+rVV10": {"each_atom's_nearest_in_the_slab_ang": ["Cu 2.46, Cu 2.46, Cu 2.47, Cu 2.47"], "heights_over_the_clean_slab's_highest_atom_but_H_ang": [1.68], "largest_move_of_a_slab_atom_but_H_ang": 0.06, "bader_charge_e": -0.28, "atoms'_Hirshfeld_moments_muB": [0.0], "moment_of_the_cell_muB": 0.0, "work_function_eV": 4.47}}, "free_atom's_unpaired_electrons": {"r²SCAN+rVV10": 0.0, "RPBE": 0.0, "PBEsol": 0.0}, "bulk_metal_cohesive_energy_eV": {"r²SCAN+rVV10": 4.44, "RPBE": 3.09, "PBEsol": 4.44}, "clean_slab_in_r²SCAN+rVV10": {"work_function_eV": 4.6}, "other_runs": "Those of the lone adatom, the clean slab and the other references are in this pair's record of two atoms, and each smaller cluster's in its own.", "notes_on_the_results": {"doubts": ["With 4, 5 and 6 Pd a learned potential gave a lower structure that came too near its periodic image, such as an endless chain, so a larger cell may hold a lower and longer shape.", "With 5 Pd a reacted structure lies lower in r²SCAN+rVV10, so the intact ones that the energies use are only metastable."]}, "run_times": ["search for a cluster's structures on the learned potential PET-MAD-S v1.6.0 (86 atoms): 429 s on 8 vCPUs (Intel Xeon).", "search for a cluster's structures on the learned potential PET-OMat-S v1.0.0 (86 atoms): 293 s on 8 vCPUs (AMD EPYC).", "r²SCAN+rVV10 points of a first look at a cluster (first steps chosen on PET-MAD-S v1.6.0, corrected to them), in the DFT code, 7 runs (86 atoms): 124 to 275 s each on 8 vCPUs (AMD EPYC 9755, Intel Xeon).", "r²SCAN+rVV10 points of a first look at a cluster (first steps chosen on PET-OMat-S v1.0.0, corrected to them), in the DFT code, 7 runs (86 atoms): 147 to 313 s each on 8 vCPUs (AMD EPYC 9755, Intel Xeon).", "r²SCAN+rVV10 points that relax a cluster (first steps chosen on PET-OMat-S v1.0.0, corrected to them), in the DFT code (86 atoms): 573 s on 8 vCPUs (AMD EPYC 9755).", "r²SCAN+rVV10 points that relax a cluster, with the search for lower states (first steps chosen on PET-MAD-S v1.6.0, corrected to them), in the DFT code, 2 runs (86 atoms): 615 to 1,003 s each on 16 vCPUs (AMD EPYC, Intel Xeon).", "RPBE points that relax a cluster, with the search for lower states (first steps chosen on PET-MAD-S v1.6.0, corrected to them), in the DFT code, 2 runs (86 atoms): 374 to 498 s each on 16 vCPUs (Intel Xeon).", "PBEsol points that relax a cluster, with the search for lower states (first steps chosen on PET-MAD-S v1.6.0, corrected to them), in the DFT code, 2 runs (86 atoms): 374 to 453 s each on 16 vCPUs (Intel Xeon, Intel Xeon 6975P-C).", "r²SCAN+rVV10 single points of a cluster lifted off its slab, with the search for lower states, in the DFT code, 2 runs (6 atoms): 287 to 364 s each on 8 vCPUs (AMD EPYC, Intel Xeon)."]}